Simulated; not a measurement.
{"series": "Core-level shifts of the host's atoms around a guest on a site of C next to Ti on a site of Si in 4H-SiC", "what_changes": "the guest and the charge, and with them at times the shape or the kind of site", "about": "These values are gathered from the members' own records, and the series may have further members that aren't given here. A pair of members is compared in the methods that have both. The methods disagree on it if two put it in opposite orders, each by more than any stated margin, and it's otherwise too close to tell if one is within that margin. Signs are counted likewise. A percentage is null where the mean size is within the margin. Agreement between methods doesn't show that they're right.", "quantities": [{"quantity": "the C 1s shift of any C that is bonded to H, or else of the defect's own C, or else of the one whose bonds it changes most, or if our count of bonds finds none, of the one within 5.5 Å that has the largest initial-state shift, against its own site in the perfect crystal (or, if it's on none, the mean of the sites), in eV", "methods_and_checks": ["Each is a ΔSCF shift in VASP, with a whole core hole, on r²SCAN's structure in a cell of 160 sites, and is positive for a higher binding energy. A small v is a vacancy. This method missed its lab check: r²SCAN's shifts of hosts' atoms were a mean 56% off those measured for the same bonds at surfaces, at interfaces and in films, mostly too large at charged defects and too small at neutral ones, and its shifts of guests were 89% off. That of Si–H in silicon had the wrong sign, and no metal's line was checked."], "members": [{"member": "Cl_C–Ti_Si(+3)", "note": "The C is on or near a site of its own, 2.0 Å from the nearest part of the defect, and has 3 Si at 1.85 to 1.89 Å and 1 Ti at 1.96 Å. The site of C that holds Cl is of kind 2 of 2, which has 4 Si at 1.89 Å in the perfect crystal. The site of Si that holds Ti is of kind 1 of 2, which has 4 C at 1.88 to 1.89 Å in the perfect crystal.", "r²SCAN": 0.62, "HSE06": 0.64, "PBEsol": 0.64}, {"member": "F_C–Ti_Si(+1)", "note": "The C is on or near a site of its own, 2.0 Å from the nearest part of the defect, and has 3 Si at 1.86 to 1.88 Å and 1 Ti at 1.98 Å. The site of C that holds F is of kind 1 of 2, which has 4 Si at 1.88 to 1.90 Å in the perfect crystal. The site of Si that holds Ti is of kind 1 of 2, which has 4 C at 1.88 to 1.89 Å in the perfect crystal.", "r²SCAN": -0.07, "HSE06": -0.07, "PBEsol": -0.04}, {"member": "F_C–Ti_Si(+3)", "note": "The C is on or near a site of its own, 2.0 Å from the nearest part of the defect, and has 3 Si at 1.88 to 1.89 Å and 1 Ti at 1.96 Å. The site of C that holds F is of kind 1 of 2, which has 4 Si at 1.88 to 1.90 Å in the perfect crystal. The site of Si that holds Ti is of kind 1 of 2, which has 4 C at 1.88 to 1.89 Å in the perfect crystal.", "r²SCAN": 0.83, "HSE06": 0.86, "PBEsol": 0.82}, {"member": "N_C–Ti_Si(+1)", "note": "The C is on or near a site of its own, 2.0 Å from the nearest part of the defect, and has 3 Si at 1.87 to 1.88 Å and 1 Ti at 1.98 Å. The site of C that holds N is of kind 1 of 2, which has 4 Si at 1.88 to 1.90 Å in the perfect crystal. The site of Si that holds Ti is of kind 1 of 2, which has 4 C at 1.88 to 1.89 Å in the perfect crystal.", "r²SCAN": 0.02, "HSE06": 0.04, "PBEsol": 0.03}, {"member": "O_C–Ti_Si(+2)", "note": "The C is on or near a site of its own, 2.0 Å from the nearest part of the defect, and has 3 Si at 1.87 to 1.88 Å and 1 Ti at 1.97 Å. The site of C that holds O is of kind 1 of 2, which has 4 Si at 1.88 to 1.90 Å in the perfect crystal. The site of Si that holds Ti is of kind 1 of 2, which has 4 C at 1.88 to 1.89 Å in the perfect crystal.", "r²SCAN": 0.45, "HSE06": 0.47, "PBEsol": 0.45}, {"member": "O_C–Ti_Si(0)", "note": "The C is on or near a site of its own, 2.0 Å from the nearest part of the defect, and has 3 Si at 1.86 to 1.88 Å and 1 Ti at 2.00 Å. The site of C that holds O is of kind 1 of 2, which has 4 Si at 1.88 to 1.90 Å in the perfect crystal. The site of Si that holds Ti is of kind 1 of 2, which has 4 C at 1.88 to 1.89 Å in the perfect crystal. Another C's initial-state shift in r²SCAN is the other way, +0.44 eV against this one's -0.29. In the search for starts, another spin was too close to this closed shell to tell which is lower.", "r²SCAN": -0.48, "HSE06": -0.48, "PBEsol": -0.43}, {"member": "P_C–Ti_Si(+1)", "note": "The C is on or near a site of its own, 2.0 Å from the nearest part of the defect, and has 3 Si at 1.85 to 1.88 Å and 1 Ti at 1.98 Å. The site of C that holds P is of kind 2 of 2, which has 4 Si at 1.89 Å in the perfect crystal. The site of Si that holds Ti is of kind 1 of 2, which has 4 C at 1.88 to 1.89 Å in the perfect crystal.", "r²SCAN": -0.17, "HSE06": -0.16, "PBEsol": -0.14}, {"member": "S_C–Ti_Si(+2)", "note": "The C is on or near a site of its own, 2.0 Å from the nearest part of the defect, and has 3 Si at 1.85 to 1.89 Å and 1 Ti at 1.97 Å. The site of C that holds S is of kind 2 of 2, which has 4 Si at 1.89 Å in the perfect crystal. The site of Si that holds Ti is of kind 1 of 2, which has 4 C at 1.88 to 1.89 Å in the perfect crystal.", "r²SCAN": 0.25, "HSE06": 0.26, "PBEsol": 0.27}], "agreement": {"margin": 0.1, "all methods": {"on_each_member's_sign": {"agree": 6, "disagree": 0, "too_close_to_tell": 2}, "on_each_pair's_order": {"agree": 26, "disagree": 0, "too_close_to_tell": 2}}, "HSE06 against r²SCAN": {"on_each_member's_sign": {"agree": 6, "disagree": 0, "too_close_to_tell": 2}, "on_each_pair's_order": {"agree": 26, "disagree": 0, "too_close_to_tell": 2}, "mean_difference": 0.0138, "mean_absolute_difference_as_percent_of_the_mean_size": 3.8, "mean_absolute_difference_in_changes_between_members_as_percent_of_their_mean_size": 2.3}, "PBEsol against r²SCAN": {"on_each_member's_sign": {"agree": 6, "disagree": 0, "too_close_to_tell": 2}, "on_each_pair's_order": {"agree": 26, "disagree": 0, "too_close_to_tell": 2}, "mean_difference": 0.0188, "mean_absolute_difference_as_percent_of_the_mean_size": 5.9, "mean_absolute_difference_in_changes_between_members_as_percent_of_their_mean_size": 4.2}}}]}